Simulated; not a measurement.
{"series": "Adsorption of ethyl compounds, EtX, on bare bixbyite Y₂O₃(111)", "what_changes": "the head group X", "about": "These values are gathered from the members' own records, and the series may have further members that aren't given here. A pair of members is compared in the methods that have both. The methods disagree on it if two put it in opposite orders, each by more than any stated margin, and it's otherwise too close to tell if one is within that margin. Signs are counted likewise. A percentage is null where the mean size is within the margin. Agreement between methods doesn't show that they're right.", "quantities": [{"quantity": "adsorption energy, in eV", "methods_and_checks": ["Plane-wave PAW DFT, with one adsorbate in a periodic slab's cell. A learned potential proposed the poses, r²SCAN+rVV10 relaxed the best, and the other functionals took its lowest structure, which they relaxed again on metals and left as it was elsewhere, so another form may be lower in them. Each value is for the lowest structure found in which the adsorbate stays whole, counted from the clean slab and the free adsorbate, and is negative for binding. A member that reacted in every start, or in effect in its lowest structure, is missing. Reactions weren't searched for and no barrier was calculated, so a member with no remark on a lower product may be only metastable too. Members can also differ in their cell, as each one's coverage shows, and unlike surfaces in their slab's thickness and in how fully they're ended."], "members": [{"member": "C2H6", "note": "0.5 per nm²; H partly bonded to the surface's Y at 2.64 Å", "r²SCAN+rVV10": -0.5, "rev-vdW-DF2": -0.39, "RPBE-D3": -0.42, "HSE06-D3": -0.54, "ωB97M-V": -0.51}, {"member": "EtOH", "note": "0.5 per nm²; O bonded to the surface's Y at 2.44 Å, hydrogen-bonded; the search also met a lower product of a reaction, at -2.58 eV in r²SCAN+rVV10", "r²SCAN+rVV10": -1.32, "rev-vdW-DF2": -1.2, "RPBE-D3": -1.1, "HSE06-D3": -1.34, "ωB97M-V": -1.31}, {"member": "EtSH", "note": "0.5 per nm²; S bonded to the surface's Y at 3.07 Å; the search also met a lower product of a reaction, at -2.73 eV in r²SCAN+rVV10; its class is unchecked against measurements", "r²SCAN+rVV10": -1.08, "rev-vdW-DF2": -0.97, "RPBE-D3": -0.88, "HSE06-D3": -1.17, "ωB97M-V": -1.1}], "agreement": {"margin": 0.05, "all methods": {"on_each_member's_sign": {"agree": 3, "disagree": 0}, "on_each_pair's_order": {"agree": 3, "disagree": 0}}, "rev-vdW-DF2 against r²SCAN+rVV10": {"on_each_member's_sign": {"agree": 3, "disagree": 0}, "on_each_pair's_order": {"agree": 3, "disagree": 0}, "mean_difference": 0.113, "mean_absolute_difference_as_percent_of_the_mean_size": 11.7, "mean_absolute_difference_in_changes_between_members_as_percent_of_their_mean_size": 1.2}, "RPBE-D3 against r²SCAN+rVV10": {"on_each_member's_sign": {"agree": 3, "disagree": 0}, "on_each_pair's_order": {"agree": 3, "disagree": 0}, "mean_difference": 0.167, "mean_absolute_difference_as_percent_of_the_mean_size": 17.2, "mean_absolute_difference_in_changes_between_members_as_percent_of_their_mean_size": 17.1}, "HSE06-D3 against r²SCAN+rVV10": {"on_each_member's_sign": {"agree": 3, "disagree": 0}, "on_each_pair's_order": {"agree": 3, "disagree": 0}, "mean_difference": -0.05, "mean_absolute_difference_as_percent_of_the_mean_size": 5.2, "mean_absolute_difference_in_changes_between_members_as_percent_of_their_mean_size": 8.5}, "ωB97M-V against r²SCAN+rVV10": {"on_each_member's_sign": {"agree": 3, "disagree": 0}, "on_each_pair's_order": {"agree": 3, "disagree": 0}, "mean_difference": -0.00667, "mean_absolute_difference_as_percent_of_the_mean_size": 1.4, "mean_absolute_difference_in_changes_between_members_as_percent_of_their_mean_size": 3.7}}}]}